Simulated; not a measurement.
{"series": "Pairs of Si on a site of Y with a defect on a site of O in bixbyite Y2O3, at the charge +2", "what_changes": "the partner", "about": "These values are gathered from the members' own records, and the series may have further members that aren't given here. A pair of members is compared in the methods that have both. The methods disagree on it if two put it in opposite orders, each by more than any stated margin, and it's otherwise too close to tell if one is within that margin. Signs are counted likewise. A percentage is null where the mean size is within the margin. Agreement between methods doesn't show that they're right.", "quantities": [{"quantity": "the relaxation volume with the Fermi level tied to the conduction band's edge, in Å³", "methods_and_checks": ["Plane-wave PAW DFT, from supercells' stresses, with each method on its own lattice. Against measurements, and as a share of their mean size, HSE06 missed the volumes of 12 dopants in Si, Ge, GaAs and diamond by 20% on average, the pressure shifts of 16 levels in Si, Ge, GaAs and InP by 19%, and the traceless dipoles of 6 defects in Si and diamond by 26%, with every clear sign right. Most of those levels' shifts are largely the band's own. No other host was checked, and so no oxide or nitride."], "members": [{"member": "F on a site of O", "HSE06": -1.5, "DD-r²SCAN": -2.3, "r²SCAN": -2.7}, {"member": "a vacancy of O", "HSE06": -3.0, "DD-r²SCAN": -3.7, "r²SCAN": -4.1}], "agreement": {"margin": 0.7, "all methods": {"on_each_member's_sign": {"agree": 2, "disagree": 0}, "on_each_pair's_order": {"agree": 1, "disagree": 0}}, "DD-r²SCAN against HSE06": {"on_each_member's_sign": {"agree": 2, "disagree": 0}, "on_each_pair's_order": {"agree": 1, "disagree": 0}, "mean_difference": -0.75, "mean_absolute_difference_as_percent_of_the_mean_size": 33.3, "mean_absolute_difference_in_changes_between_members_as_percent_of_their_mean_size": 6.7}, "r²SCAN against HSE06": {"on_each_member's_sign": {"agree": 2, "disagree": 0}, "on_each_pair's_order": {"agree": 1, "disagree": 0}, "mean_difference": -1.15, "mean_absolute_difference_as_percent_of_the_mean_size": 51.1, "mean_absolute_difference_in_changes_between_members_as_percent_of_their_mean_size": 6.7}}}]}